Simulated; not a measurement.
{"title": "Diffusion of I through ordered TiAlN₂, as an interstitial", "series": ["I in conducting nitrides, between the sites", "Light impurities in ordered TiAlN₂, between the sites"], "method": "Plane-wave PAW DFT in VASP 6.6.1, in a neutral periodic cell of the ideal crystal, of fixed size, with no spin–orbit coupling. The supercells have no spin, though PBEsol tested the guest's main structures for a moment. The learned potentials PET-OMat-S 1.0 and PET-MAD-S 1.6 proposed structures and shaped the optimiser's steps, and give none of the values. r²SCAN relaxed them with quicker settings: a coarse 2×2×2 k-mesh, a smearing of 0.2 eV, a cutoff of 400 eV, and softer PAW datasets, some with fewer semicore shells. Those also gave the guest's force constants, by central differences with the host held still. Its final energies are single points at 500 eV, with the recommended or harder datasets, on a 5×5×5 mesh in the coarse mesh's density (Harris's energy), extrapolated from a smearing of 0.1 eV to none. For those each structure was given any symmetry that it had within 0.1 Å, and stretched to those datasets' lattice, which was relaxed at 800 eV. r²SCAN+rVV10, PBEsol and RPBE gave single points at those structures on the coarse mesh, stretched to each one's own lattice (for r²SCAN+rVV10 only to first order, by the pressure), and take r²SCAN's correction for the mesh and its force constants. Each relaxed its own gases and elements.", "search": "Between them the potentials found 49 forms and tried 254 paths. r²SCAN's runs on those that could matter numbered 75 for single points, 8 for relaxations and 4 for searches for saddles. Each new saddle that converged was followed down to its ends. Twenty random cases were searched again, harder and from another seed but with the same potentials. They gave no path that was over 0.02 eV (1%) lower. The guest may push out a host atom that stays near, but the crystal has no other defect. In a real film, grain boundaries are often much faster than the lattice.", "definitions": "A migration barrier is the highest saddle of the lowest path found on which the guest can travel without end in those directions, over its lowest form. Directions are on the conventional cell's three axes. The diffusivity is a lone interstitial's, from harmonic transition-state theory for each hop found, summed over the crystal's network of them. It counts only the guest's own vibrations, and leaves out the host's, tunnelling, recrossing, expansion, melting and changes of phase. The theory fails where a barrier is under a few kT, and an error of 0.1 eV is 0.75 decades at 400 °C. The activation energy and D₀ are those of the tangent to ln D against 1/kT. The permeability is the interstitials' steady flux times a film's thickness, with 1 bar of each named gas on one side and no guest on the other. It assumes a dilute solution, surfaces in equilibrium with the gases, and that no compound of the guest forms, so under a reactive gas it's only a coefficient, to be scaled down to the guest's real activity. A relaxation volume is the defect's swelling of the crystal at a fixed shape: the rise in the cell's pressure times its volume, over the bulk modulus for an even scaling of the perfect crystal. A free crystal's can differ much where the crystal is anisotropic or its atoms shift under pressure, and a small one even in sign. The strain energy is roughly what the even swelling would release, and hasn't been taken off.", "known_errors": "We found no sound measurement for this sort of guest and host, so these values are unchecked. In tests, a still finer mesh moved barriers by up to 0.04 eV (3%) in eight cases, harder datasets at 600 eV by up to 0.01 eV (1%) in six, and a self-consistent density by as much in five. The fine mesh's own correction can be 0.2 eV (about 10%), so the path that the coarse one chose may not be quite the lowest. The cell's size wasn't tested. Relaxation volumes come from the coarse mesh, and were up to 12% off for five interstitials, and probably about 20% for copper's vacancy, though one doubtful test gave 50%. A hop that seemed to lie well under the highest had only one single point, which can miss its top.", "doubts": ["Some of these results are doubtful; see the notes after them."], "host": {"name": "ordered TiAlN₂", "structure": "rock salt with its two metals in the γ-LiFeO₂ order, as a model of the random alloy", "space_group": "I4_1/amd (141)", "r²SCAN lattice constants, Å": [4.155, 4.155, 8.318], "r²SCAN bulk modulus, under a uniform stretch with no relaxation, GPa": 278, "supercell": "128 sites, about 12 Å or more from their images", "formation energy, eV per atom": {"r²SCAN": -1.56, "r²SCAN+rVV10": -1.63, "PBEsol": -1.52, "RPBE": -1.14}, "r²SCAN mean Bader charges, e": {"Ti": 1.82, "Al": 2.46, "N": -2.14}}, "traps": "In r²SCAN, the Al vacancy binds this guest by 4.02 eV. That vacancy isn't a plain one: when alone a host atom takes another element's site, and with the guest a host atom takes another element's site. In r²SCAN, the N vacancy binds this guest by 5.89 eV. In r²SCAN, the Ti vacancy binds this guest by 4.11 eV. That vacancy isn't a plain one: when alone a host atom takes another element's site, and with the guest a host atom takes another element's site. With vacancies in equilibrium, r²SCAN has at most about 10^-23 of the guests as interstitials at 400 °C. So a measured diffusivity would be that much lower, unless the guest moves faster with vacancies, which wasn't calculated. Such traps lower the effective diffusivity, but not the steady permeation by interstitials.", "values": {"migration barrier within the (0 0 1) plane, eV": {"static": {"r²SCAN": 4.01, "r²SCAN+rVV10": 4.06, "PBEsol": 3.95, "RPBE": 3.56}, "with zero-point energies": {"r²SCAN": 4.0, "r²SCAN+rVV10": 4.05, "PBEsol": 3.94, "RPBE": 3.55}}, "migration barrier in all three dimensions, eV": {"static": {"r²SCAN": 4.25, "r²SCAN+rVV10": 4.29, "PBEsol": 4.12, "RPBE": 3.8}, "with zero-point energies": {"r²SCAN": 4.24, "r²SCAN+rVV10": 4.28, "PBEsol": 4.1, "RPBE": 3.79}}, "agreement": "r²SCAN, r²SCAN+rVV10, PBEsol and RPBE put the lowest static barrier from 3.56 to 4.06 eV, a spread of 12% of r²SCAN's value.", "directions": "At its barrier, travel within the (0 0 1) plane is by separate channels or layers that run different ways, and one guest keeps to one of them. They meet 4.21 eV over the lowest form, in r²SCAN with the quicker settings.", "diffusivity in the fastest direction": {"direction, in r²SCAN at 400 °C": "within the (0 0 1) plane", "log₁₀ D, with D in m²/s": {"100 °C": {"r²SCAN": -61.7, "r²SCAN+rVV10": -62.3, "PBEsol": -60.9, "RPBE": -55.6}, "400 °C": {"r²SCAN": -37.5, "r²SCAN+rVV10": -37.9, "PBEsol": -37.1, "RPBE": -34.2}, "800 °C": {"r²SCAN": -26.3, "r²SCAN+rVV10": -26.5, "PBEsol": -25.9, "RPBE": -24.2}}, "activation energy at 400 °C, eV": {"r²SCAN": 4.02, "r²SCAN+rVV10": 4.07, "PBEsol": 3.98, "RPBE": 3.57}, "log₁₀ D₀ at 400 °C, with D₀ in m²/s": {"r²SCAN": -7.4, "r²SCAN+rVV10": -7.4, "PBEsol": -7.2, "RPBE": -7.4}}, "diffusivity in the slowest direction": {"direction, in r²SCAN at 400 °C": "along [0 0 1]", "log₁₀ D, with D in m²/s": {"100 °C": {"r²SCAN": -63.9, "r²SCAN+rVV10": -64.5, "PBEsol": -62.2, "RPBE": -57.9}, "400 °C": {"r²SCAN": -38.4, "r²SCAN+rVV10": -38.7, "PBEsol": -37.5, "RPBE": -35.1}, "800 °C": {"r²SCAN": -26.6, "r²SCAN+rVV10": -26.8, "PBEsol": -26.1, "RPBE": -24.5}}, "activation energy at 400 °C, eV": {"r²SCAN": 4.24, "r²SCAN+rVV10": 4.28, "PBEsol": 4.09, "RPBE": 3.79}, "log₁₀ D₀ at 400 °C, with D₀ in m²/s": {"r²SCAN": -6.7, "r²SCAN+rVV10": -6.7, "PBEsol": -6.8, "RPBE": -6.7}}, "log₁₀ of the permeability in the fastest direction, in atoms m⁻¹ s⁻¹": {"under I₂": {"100 °C": {"r²SCAN": -235.2, "r²SCAN+rVV10": -234.0, "PBEsol": -219.7, "RPBE": -215.1}, "400 °C": {"r²SCAN": -123.1, "r²SCAN+rVV10": -122.4, "PBEsol": -114.4, "RPBE": -111.9}, "800 °C": {"r²SCAN": -70.9, "r²SCAN+rVV10": -70.5, "PBEsol": -65.4, "RPBE": -64.0}}, "under HI and H₂": {"100 °C": {"r²SCAN": -236.9, "r²SCAN+rVV10": -235.5, "PBEsol": -221.4, "RPBE": -216.3}, "400 °C": {"r²SCAN": -124.2, "r²SCAN+rVV10": -123.4, "PBEsol": -115.6, "RPBE": -112.8}, "800 °C": {"r²SCAN": -71.8, "r²SCAN+rVV10": -71.3, "PBEsol": -66.3, "RPBE": -64.7}}}}, "the lowest form, in r²SCAN": {"form": "The guest is on a site of N, 0.12 Å from its centre. Site with no atom of its own within 0.7 Å: N (2.8 Å from the guest). An atom of N (2.9 Å from the guest) lies off the sites, or shares one. An atom of N (2.9 Å from the guest) lies off the sites, or shares one.", "guest's nearest atoms' distances, Å": {"Al": [2.38, 2.41, 2.46], "Ti": [2.42, 2.45, 2.52], "N": [2.84, 2.88, 2.88, 2.91, 2.94, 2.98, 3.0, 3.01, 3.02, 3.05, 3.07]}, "guest's Bader charge, e": -0.84, "guest's Bader volume, Å³": 20.6, "quanta of the guest's vibrations, meV": [27, 29, 33], "relaxation volume, Å³": 35.0, "strain energy of the fixed cell, eV": 0.93, "atoms around the guest (x y z from it, Å)": "Al -0.27 0.34 2.34; Al 2.40 0.10 -0.20; Ti -0.05 -2.38 -0.46; Ti -0.05 2.44 -0.27; Al -2.45 0.10 -0.20; Ti -0.07 0.09 -2.52; N 2.20 0.10 1.80; N -2.22 0.13 1.83; N -0.04 -1.49 2.47; N -0.04 -2.47 1.52; N 2.07 -2.06 -0.32; N -2.15 -2.04 -0.32; N 2.06 0.09 -2.17; N -0.06 2.21 2.04; N 2.05 2.20 -0.29; N -2.15 0.09 -2.17; N -2.13 2.19 -0.29; N -0.04 -2.00 -2.48; N -0.05 2.16 -2.40; Ti 1.96 -1.96 1.94; Ti -2.05 -2.01 1.95"}, "the highest saddle for travel within the (0 0 1) plane, in r²SCAN": {"on a hop in which": "an atom of N moves 2.31 Å and the guest moves 1.4 Å", "form": "The guest is on a site of N, 0.66 Å from its centre. An atom of N (2.2 Å from the guest) lies off the sites, or shares one.", "guest's nearest atoms' distances, Å": {"N": [2.23, 2.49, 2.68, 2.69], "Al": [2.3, 2.31, 2.86], "Ti": [2.34, 2.6, 2.71, 2.79]}, "guest's Bader charge, e": -0.55, "guest's Bader volume, Å³": 19.2, "quanta of the guest's vibrations, meV": [23, 31, 34], "relaxation volume, Å³": 40.5, "strain energy of the fixed cell, eV": 1.23, "atoms around the guest (x y z from it, Å)": "N 1.04 1.59 1.16; Al 0.62 -2.11 0.67; Al 0.62 0.90 -2.04; Ti -2.19 0.49 0.66; N 0.37 -1.87 -1.60; Ti 2.50 0.50 0.52; N -2.03 -1.62 0.65; N -1.99 0.52 -1.74; Ti 0.27 0.53 2.64; Ti -1.73 -1.55 -1.54; Al 0.02 2.84 0.41; N 0.29 -1.65 2.50; N 2.46 -1.68 0.59; N 2.43 0.51 -1.76; N 0.29 2.65 -1.51; N -1.88 2.57 0.59; N -1.82 0.47 2.71; Ti 2.35 -1.68 -1.65"}, "the highest saddle for travel in all three dimensions, in r²SCAN": {"on a hop in which": "the guest moves 1.27 Å", "form": "The guest lies 1.1 Å from the nearest site, which is one of Al. Site with no atom of its own within 0.7 Å: Al (1.1 Å from the guest). An atom of Al (2.3 Å from the guest) lies off the sites, or shares one.", "guest's nearest atoms' distances, Å": {"N": [2.09, 2.1, 2.35, 2.7], "Al": [2.28, 2.56], "Ti": [2.38, 2.44]}, "guest's Bader charge, e": 0.08, "guest's Bader volume, Å³": 17.3, "quanta of the guest's vibrations across the path, meV": [27, 37], "relaxation volume, Å³": 38.6, "strain energy of the fixed cell, eV": 1.13, "atoms around the guest (x y z from it, Å)": "N -0.78 -0.88 1.72; N -0.44 1.70 -1.15; Al -1.13 -1.41 -1.40; N 2.08 -0.85 -0.71; Ti -0.51 1.52 1.75; Ti 1.80 1.41 -0.85; Al 1.98 -0.80 1.41; N 1.74 1.39 1.53; N -2.68 -0.82 -0.61; Ti -2.45 1.37 -0.71; N -0.42 -0.70 -2.88; Al -2.63 -0.78 1.43; N -0.42 -2.97 -0.84; Ti -0.40 -2.84 1.40; N -2.50 1.36 1.53; Al -0.39 1.33 -2.93; Ti 1.72 -0.74 -2.75; Ti 1.76 -2.81 -0.71"}, "path": {"about": "These hops can be repeated without end, with any steps between forms that differ by under 0.35 Å, which are taken to have no barrier and aren't listed. Energies here are r²SCAN's with the quicker settings, which can be 0.1 eV or more off, over form A, which is the lowest. A form with no energy wasn't fully relaxed in DFT, and its shape may be a learned potential's. A is in none of these hops, so the barrier includes their forms' height over it, and reaching them from A may cost more.", "forms": {"A": {"energy, eV": 0.0, "form": "The guest is on a site of N, 0.12 Å from its centre. Site with no atom of its own within 0.7 Å: N (2.8 Å from the guest). An atom of N (2.9 Å from the guest) lies off the sites, or shares one. An atom of N (2.9 Å from the guest) lies off the sites, or shares one.", "guest's nearest atoms' distances, Å": {"Al": [2.38, 2.41, 2.46], "Ti": [2.42, 2.45, 2.52], "N": [2.84, 2.88, 2.88, 2.91, 2.94, 2.98, 3.0, 3.01, 3.02, 3.05, 3.07]}}, "B": {"energy, eV": null, "form": "The guest is on a site of N, 0.11 Å from its centre. Site with no atom of its own within 0.7 Å: N (2.8 Å from the guest). An atom of N (2.9 Å from the guest) lies off the sites, or shares one. An atom of N (2.9 Å from the guest) lies off the sites, or shares one.", "guest's nearest atoms' distances, Å": {"Al": [2.38, 2.43, 2.43], "Ti": [2.43, 2.46, 2.5], "N": [2.85, 2.85, 2.9, 2.92, 2.95, 2.95, 3.01, 3.02, 3.03, 3.05, 3.05]}}, "C": {"energy, eV": null, "form": "The guest is on a site of N, 0.18 Å from its centre. Site with no atom of its own within 0.7 Å: Al (1.8 Å from the guest). An atom of Al (2.4 Å from the guest) lies off the sites, or shares one. An atom of N (3.0 Å from the guest) lies off the sites, or shares one.", "guest's nearest atoms' distances, Å": {"Al": [2.42, 2.43, 2.48], "Ti": [2.42, 2.45, 2.54], "N": [2.85, 2.86, 2.94, 2.96, 2.98, 2.99, 3.01, 3.02, 3.03, 3.09, 3.12]}}, "D": {"energy, eV": 0.14, "form": "The guest is on a site of N, 0.1 Å from its centre. Site with no atom of its own within 0.7 Å: N (2.7 Å from the guest). An atom of N (2.8 Å from the guest) lies off the sites, or shares one. An atom of N (2.8 Å from the guest) lies off the sites, or shares one.", "guest's nearest atoms' distances, Å": {"Al": [2.39, 2.45, 2.48], "Ti": [2.41, 2.41, 2.5], "N": [2.77, 2.83, 2.92, 2.97, 2.97, 2.99, 3.0, 3.0, 3.04, 3.04, 3.05]}}, "E": {"energy, eV": 1.26, "form": "The guest is on a site of N, 0.22 Å from its centre. Site with no atom of its own within 0.7 Å: N (3.0 Å from the guest). An atom of N (2.4 Å from the guest) lies off the sites, or shares one. An atom of N (3.7 Å from the guest) lies off the sites, or shares one.", "guest's nearest atoms' distances, Å": {"Al": [2.33, 2.41, 2.52], "N": [2.38, 2.79, 2.86, 2.9, 2.9, 3.02, 3.02, 3.02], "Ti": [2.41, 2.41, 2.42]}}, "F": {"energy, eV": null, "form": "The guest is on a site of N, 0.09 Å from its centre. Site with no atom of its own within 0.7 Å: N (3.0 Å from the guest). An atom of N (2.7 Å from the guest) lies off the sites, or shares one. An atom of N (3.4 Å from the guest) lies off the sites, or shares one.", "guest's nearest atoms' distances, Å": {"Al": [2.37, 2.38, 2.53], "Ti": [2.42, 2.42, 2.48], "N": [2.67, 2.8, 2.9, 2.91, 2.94, 2.95, 2.98, 3.01, 3.05, 3.08]}}, "G": {"energy, eV": 0.74, "form": "The guest is on a site of N, 0.06 Å from its centre. Site with no atom of its own within 0.7 Å: N (3.0 Å from the guest). An atom of N (2.8 Å from the guest) lies off the sites, or shares one. An atom of N (3.3 Å from the guest) lies off the sites, or shares one.", "guest's nearest atoms' distances, Å": {"Al": [2.35, 2.39, 2.48], "Ti": [2.42, 2.42, 2.5], "N": [2.75, 2.83, 2.89, 2.92, 2.94, 2.97, 2.97, 2.99, 3.06]}}, "H": {"energy, eV": 2.82, "form": "The guest lies 1.43 Å from the nearest site, which is one of N. Sites with no atom of their own within 0.7 Å: Al (1.5 Å from the guest), Al (1.5 Å from the guest). An atom of Al (2.3 Å from the guest) lies off the sites, or shares one. An atom of Al (2.3 Å from the guest) lies off the sites, or shares one.", "guest's nearest atoms' distances, Å": {"N": [2.01, 2.01, 2.6, 2.6], "Al": [2.3, 2.3], "Ti": [2.5, 2.5]}}}, "hops": [{"from": "B", "to": "C", "top, eV": null, "note": "No saddle was shown to join these forms. The path is a learned potential's or a straight one, which DFT checked only by single points."}, {"from": "C", "to": "D", "top, eV": null, "note": "No saddle was shown to join these forms. The path is a learned potential's or a straight one, which DFT checked only by single points."}, {"from": "D", "to": "E", "top, eV": null, "note": "No saddle was shown to join these forms. The path is a learned potential's or a straight one, which DFT checked only by single points."}, {"from": "E", "to": "F", "top, eV": null, "note": "No saddle was shown to join these forms. The path is a learned potential's or a straight one, which DFT checked only by single points."}, {"from": "F", "to": "G", "top, eV": null, "note": "No saddle was shown to join these forms. The path is a learned potential's or a straight one, which DFT checked only by single points."}, {"from": "G", "to": "H", "in which": "an atom of N moves 2.31 Å and the guest moves 1.4 Å", "top, eV": 4.0}, {"from": "H", "to": "G", "in which": "an atom of N moves 2.31 Å and the guest moves 1.4 Å", "top, eV": 4.0}, {"from": "G", "to": "F", "top, eV": null, "note": "No saddle was shown to join these forms. The path is a learned potential's or a straight one, which DFT checked only by single points."}, {"from": "F", "to": "E", "top, eV": null, "note": "No saddle was shown to join these forms. The path is a learned potential's or a straight one, which DFT checked only by single points."}, {"from": "E", "to": "D", "top, eV": null, "note": "No saddle was shown to join these forms. The path is a learned potential's or a straight one, which DFT checked only by single points."}, {"from": "D", "to": "C", "top, eV": null, "note": "No saddle was shown to join these forms. The path is a learned potential's or a straight one, which DFT checked only by single points."}, {"from": "C", "to": "B", "top, eV": null, "note": "No saddle was shown to join these forms. The path is a learned potential's or a straight one, which DFT checked only by single points."}]}, "notes_on_the_results": {"doubts": ["The fixed cell holds 0.93 eV of strain with the lowest interstitial, and in a larger one its energy would probably be lower by half of that or more.", "The fixed cell holds 1.23 eV of strain with the highest saddle, and in a larger one its energy would probably be lower by half of that or more.", "The fixed cell holds 1.13 eV of strain with the highest saddle of a further direction, and in a larger one its energy would probably be lower by half of that or more.", "At a limiting saddle it's mostly the host's atoms that move, so its prefactor assumes a quantum of 20 meV for them.", "So high a barrier has many rival paths, and may be too high."]}, "run_times": ["a perfect crystal, relaxed in r²SCAN in VASP, 4 runs (1 to 8 atoms): 50 to 2,509 s each on 32 vCPUs (AMD EPYC).", "a perfect crystal, relaxed in PBEsol in VASP, 3 runs (1 to 8 atoms): 27 to 818 s each on 32 vCPUs (AMD EPYC).", "a perfect crystal, relaxed in RPBE in VASP, 3 runs (1 to 8 atoms): 27 to 925 s each on 32 vCPUs (AMD EPYC).", "a perfect crystal, relaxed in r²SCAN+rVV10 in VASP, 3 runs (1 to 8 atoms): 52 to 1,733 s each on 32 vCPUs (AMD EPYC).", "a reference gas, relaxed in r²SCAN in VASP, with its vibrations, 4 runs (2 atoms): 191 to 381 s each on 16 vCPUs (AMD EPYC, Intel Xeon).", "a reference gas, relaxed in PBEsol in VASP, with its vibrations, 4 runs (2 atoms): 65 to 195 s each on 16 vCPUs (AMD EPYC).", "a reference gas, relaxed in RPBE in VASP, with its vibrations, 4 runs (2 atoms): 65 to 185 s each on 16 vCPUs (AMD EPYC).", "a reference gas, relaxed in r²SCAN+rVV10 in VASP, with its vibrations, 4 runs (2 atoms): 435 to 1,448 s each on 16 vCPUs (AMD EPYC, Intel Xeon).", "single points in r²SCAN and r²SCAN+rVV10 in VASP, with Bader charges by critic2, and r²SCAN's levels on the fine mesh, 7 runs (128 to 129 atoms): 3,148 to 10,390 s each on 32 vCPUs (AMD EPYC).", "a PBEsol single point in VASP, on the coarse mesh, 7 runs (128 to 129 atoms): 773 to 1,342 s each on 16 vCPUs (AMD EPYC, Intel Xeon).", "a RPBE single point in VASP, on the coarse mesh, 7 runs (128 to 129 atoms): 805 to 1,480 s each on 16 vCPUs (AMD EPYC, Intel Xeon).", "a search for forms and paths with the learned potential PET-OMat-S 1.0, which only proposes structures (129 atoms): 2,295 s on 8 vCPUs (Intel Xeon).", "a search for forms and paths with the learned potential PET-MAD-S 1.6, which only proposes structures (129 atoms): 4,115 s on 8 vCPUs (AMD EPYC).", "the choice of the next runs, with any further paths from the learned potential PET-OMat-S 1.0, 11 runs: 3 to 9 s each on 4 vCPUs (AMD EPYC, Intel Xeon).", "a r²SCAN single point in VASP, to screen a proposed structure, 75 runs (129 atoms): 600 to 1,855 s each on 16 vCPUs (AMD EPYC, Intel Xeon).", "a r²SCAN relaxation in VASP, with the guest's force constants, 8 runs (129 atoms): 2,078 to 3,409 s each on 32 vCPUs (AMD EPYC, Intel Xeon).", "a r²SCAN search for a saddle in VASP, with the guest's force constants and a descent to its ends, 4 runs (129 atoms): 4,496 to 11,720 s each on 32 vCPUs (AMD EPYC).", "PBEsol single points in VASP, with and without spin, 2 runs (129 atoms): 1,959 to 2,165 s each on 16 vCPUs (AMD EPYC)."]}